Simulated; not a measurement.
{"reaction": "Al(CH3)2Cl + SiH4 → Al(SiH3)(CH3)Cl + CH4", "what": "Silylation in the gas: the SiH3 of SiH4 takes the place of CH3 on Al, and that leaves with its H.", "about": "One reaction of two uncharged molecules in the gas. The first is a precursor for atomic layer or chemical vapour deposition, a fragment of one or the product of its earlier exchanges, and the other a co-reactant, etchant, by-product or radical that it may meet. Such reactions run where doses overlap, and are only analogues of those on a surface. The reaction was listed by rule, so the same pair may react faster in another way, and its molecules may never have been made. Each is taken as a monomer, though some, such as BH3 and many of Al's, dimerise. Formulas show which atoms are joined, and no multiple bonds.", "method": {"program": "PySCF 2.15.1, in Gaussian basis sets with density fitting. Elements beyond Kr have scalar-relativistic core potentials, and lighter ones no relativity.", "search": "The learned potential OrbMol-v2 searched each molecule's shapes, conformers and spins. It sought the path from random guesses with the bonds half made, and by drawing the free molecules together, and followed each saddle down on both sides. Isomers of one complex are taken to interconvert freely.", "structures": "The lowest few forms of each molecule and the lowest path's saddles were relaxed in ωB97X-D3(BJ), in def2-TZVP with def2-SVP on C and H. So were that path's intermediates, and the reactants' complex and the deepest one where the potential binds them by over 34 kJ/mol, in one whole spin. That functional also gave the harmonic vibrations (by finite differences), the dipoles, the Mayer bond orders and the Hirshfeld charges, whose free atoms are spherical, spin-restricted Hartree–Fock ones.", "energies": "Single points on those structures in def2-TZVPD, with no counterpoise correction. ωB97M-V is the main method, and each molecule has the spin that is lowest in it. Open shells are unrestricted, and so is a singlet saddle, pair's complex or molecule with a partly filled d shell, where ωB97X-D3(BJ) finds that lower. Those states were tested for stability only in that functional, from which the others start. The d⁰ molecules of Cr, Ru and Os were tested too, unless a doubt says otherwise, but are taken as open shells only where all four functionals prefer that by 8 kJ/mol or more, since exact exchange favours it. Other singlet molecules are restricted and untested. r²SCAN has no exact exchange, and usually puts barriers too low. Spin–orbit coupling is left out, but for the levels of free O, OH and halogen atoms, which are from separate first-order PBE0 runs in our DFT code.", "CCSD(T)": "On restricted Hartree–Fock orbitals with a frozen core, in def2-TZVPP, plus MP2's change on going to def2-QZVPP. It isn't extrapolated to a complete basis. Transition metals' outer s and p shells, and the d shells of Ga to Br and In to I, are correlated in these valence bases with no counterpoise correction, which overbinds their saddles and complexes (by up to 26 kJ/mol, or 39%, in a few tests in MP2).", "thermal_terms": "Ideal gases at 1 bar, of rigid rotors with unscaled harmonic vibrations, each in one conformer. The entropy of modes under about 100 cm⁻¹ is damped by Grimme's formula. All the methods share these terms.", "rates": "Transition-state theory from the free reactants over each saddle, with Eckart's tunnelling. That is in series with their meeting, as hard spheres 5 Å across, and with the products' parting, by detailed balance with such a meeting (or for a single product, with its falling apart at kT/h). They're forward rates, in the limit of high pressure, with any complex in a steady state. An error of 10 kJ/mol changes one eightfold at 300 °C. The shared entropies' error can be tenfold too, and isn't in the spread."}, "known_errors": ["Against measurements on small molecules, ωB97M-V missed three of our five marks. Its reaction enthalpies are off by 7 kJ/mol on average (8%) in 27 cases with no transition metal, which passed, and by 20 (24%) in 14 with one, which missed. Its 16 rates of abstraction are off threefold on average, which passed. Its 12 other rates are off twentyfold, and their changes between like cases by 106%, which missed. The worst are its only two of transition metals: Ti(NMe2)4 with NH3 is ten million times too slow, for no known reason, and Fe(CO)4 with H2, which changes spin, 20,000 times too fast. Its 20 activation energies are off by 7 kJ/mol (42%), which missed. In that order CCSD(T), which lacks that Ti case, is off by 6%, 16%, elevenfold, eightfold and 21%. Four more cases have no calculated rate. Nearly all the rates are of silanes and germanes, and none is of Mo, W, Ru, Rh or Ir, nor of an exchange between centres, a silylation, an addition to an oxo or a transfer of O.", "In 47 random cases with a rate, most of them small, a separate search from other random starts gave one over ten times higher in 1 (2%), by 300,000 times, and over ten times lower in 2.", "DFT refines only the potential's lowest saddle for a stage, unless that fails. "], "molecules": {"Al(CH3)2Cl": {"spin": "singlet", "reacting_bonds": ["Al–C 1.94 Å, order 1.10"], "charges_e": ["Al +0.58"], "dipole_D": 2.18, "symmetry_number": 2}, "SiH4": {"spin": "singlet", "reacting_bonds": ["H–Si 1.48 Å, order 0.96"], "dipole_D": 0.0, "symmetry_number": 12}, "Al(SiH3)(CH3)Cl": {"spin": "singlet", "reacting_bonds": ["Al–Si 2.43 Å, order 0.93"], "charges_e": ["Al +0.48"], "dipole_D": 1.93, "symmetry_number": 1}, "CH4": {"spin": "singlet", "reacting_bonds": ["H–C 1.10 Å, order 1.00"], "dipole_D": 0.0, "symmetry_number": 12}}, "reaction_enthalpy_at_298_K_kJ_mol": {"ωB97M-V": 7.6, "PW6B95-D3(BJ)": -4.0, "PBE0-D3(BJ)": -8.8, "r²SCAN-D4": -2.1, "CCSD(T)": 0.8, "range": "16.4 kJ/mol, of values near zero", "signs": "differ"}, "of_which_zero_point_kJ_mol": 6.6, "reaction_entropy_at_298_K_J_mol_K": 6.0, "ωB97M-V_reaction_free_energy_at_1_bar_kJ_mol": {"100 °C": 5.5, "200 °C": 5.1, "300 °C": 4.7, "400 °C": 4.4}, "paths": [{"whole_spin": "singlet", "tries": 128, "path": "The lowest found. A lower one may exist.", "stages": [{"saddle_between": "the reactants' complex and the products' complex, by descents on the potential, whose saddle is like this one", "imaginary_mode_cm-1": "1417i", "enthalpy_over_the_free_reactants_at_298_K_kJ_mol": {"ωB97M-V": 151.0, "PW6B95-D3(BJ)": 135.1, "PBE0-D3(BJ)": 117.4, "r²SCAN-D4": 115.4, "CCSD(T)": 151.3, "range": "35.9 kJ/mol, 27% of their mean size", "signs": "agree"}, "of_which_zero_point_kJ_mol": 2.1, "entropy_at_298_K_J_mol_K": -135.5, "parting": ["Al–C 2.09 Å, order 0.68", "H–Si 1.90 Å, order 0.37"], "forming": ["Al–Si 2.60 Å, order 0.47", "H–C 1.51 Å, order 0.31"], "other_bonds_between_the_two": ["Al–H 1.65 Å, order 0.30"], "charge_on_the_first_reactants_atoms_e": 0.0, "structure_Å": "Al 0.00 0.00 0.00; C 1.83 -0.63 0.80; H 1.31 -0.97 1.72; H 2.65 0.02 1.13; H 2.24 -1.52 0.29; C -0.97 -1.44 -0.86; H -1.33 -2.16 -0.12; H -0.33 -1.98 -1.58; H -1.84 -1.06 -1.41; Cl -0.84 1.43 1.30; Si 1.17 1.45 -1.81; H 1.58 0.32 -0.35; H 1.97 2.63 -1.40; H -0.14 1.94 -2.34; H 1.87 0.75 -2.92"}]}], "rates": {"°C": [100, 200, 300, 400], "log10_rate_constant_cm3_per_molecule_and_s": {"ωB97M-V": [-33.9, -29.6, -26.6, -24.5], "PW6B95-D3(BJ)": [-31.7, -27.8, -25.2, -23.3], "PBE0-D3(BJ)": [-29.2, -25.9, -23.6, -21.9], "r²SCAN-D4": [-28.9, -25.6, -23.4, -21.7], "CCSD(T)": [-33.9, -29.6, -26.6, -24.5], "range": [5.0, 4.0, 3.2, 2.8]}, "ωB97M-V_log10_chance_per_collision": [-24.6, -20.3, -17.4, -15.3], "ωB97M-V_limited_at_300_°C_by": "a saddle", "ωB97M-V_tunnelling_factor_at_the_highest_saddle": [5.3, 2.5, 1.8, 1.5]}, "run_times": ["search over shapes, conformers and spins, with the learned potential OrbMol-v2, 4 runs (5 to 10 atoms): 9 to 28 s each on 4 vCPUs (AMD EPYC, Intel Xeon).", "ωB97X-D3(BJ) relaxations and vibrations, and single points in four functionals, in PySCF, 3 runs (5 to 10 atoms): 15 to 141 s each on 4 vCPUs (AMD EPYC).", "ωB97X-D3(BJ) relaxations and vibrations, and single points in four functionals, in PySCF (10 atoms): 130 s on 8 vCPUs (AMD EPYC).", "search for a reaction's path, with the learned potential OrbMol-v2, 2 runs (15 atoms): 286 to 396 s each on 16 vCPUs (AMD EPYC).", "ωB97X-D3(BJ) saddle search and vibrations, and single points in four functionals, in PySCF (15 atoms): 284 s on 8 vCPUs (AMD EPYC).", "CCSD(T) in a triple-zeta basis, and MP2 in that and a quadruple-zeta one, in PySCF (15 atoms): 883 s on 16 vCPUs (AMD EPYC).", "CCSD(T) in a triple-zeta basis, and MP2 in that and a quadruple-zeta one, in PySCF, 2 runs (10 atoms): 167 to 181 s each on 8 vCPUs (AMD EPYC, Intel Xeon).", "CCSD(T) in a triple-zeta basis, and MP2 in that and a quadruple-zeta one, in PySCF, 2 runs (5 atoms): 7 to 38 s each on 4 vCPUs (AMD EPYC)."]}